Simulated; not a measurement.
{"series": "Pairs of Hf on a site of Al with a defect on a site of Al in wurtzite AlN, at the charge -1", "what_changes": "the partner", "about": "These values are gathered from the members' own records, and the series may have further members that aren't given here. A pair of members is compared in the methods that have both. The methods disagree on it if two put it in opposite orders, each by more than any stated margin, and it's otherwise too close to tell if one is within that margin. Signs are counted likewise. A percentage is null where the mean size is within the margin. Agreement between methods doesn't show that they're right.", "quantities": [{"quantity": "the relaxation volume with the Fermi level tied to the valence band's edge, in Å³", "methods_and_checks": ["Plane-wave PAW DFT, from supercells' stresses, with each method on its own lattice. Against measurements, and as a share of their mean size, HSE06 missed the volumes of 12 dopants in Si, Ge, GaAs and diamond by 20% on average, the pressure shifts of 16 levels in Si, Ge, GaAs and InP by 19%, and the traceless dipoles of 6 defects in Si and diamond by 26%, with every clear sign right. Most of those levels' shifts are largely the band's own. No other host was checked, and so no oxide or nitride."], "members": [{"member": "B on a site of Al", "HSE06": 5.4, "DD-r²SCAN": 5.7, "r²SCAN": 5.5}, {"member": "Be on a site of Al", "HSE06": 4.9, "DD-r²SCAN": 5.1, "r²SCAN": 4.9}, {"member": "Ca on a site of Al", "HSE06": 22.0, "DD-r²SCAN": 21.9, "r²SCAN": 21.8}, {"member": "Ga on a site of Al", "HSE06": 16.4, "DD-r²SCAN": 16.2, "r²SCAN": 16.2}, {"member": "Ge on a site of Al", "HSE06": 15.6, "DD-r²SCAN": 15.4, "r²SCAN": 15.6}, {"member": "Hf on a site of Al", "HSE06": 20.1, "DD-r²SCAN": 20.4, "r²SCAN": 20.3}, {"member": "Li on a site of Al", "HSE06": 9.7, "DD-r²SCAN": 9.7, "r²SCAN": 9.6}, {"member": "Mg on a site of Al", "HSE06": 14.2, "DD-r²SCAN": 14.1, "r²SCAN": 14.1, "HSEsol": 13.6}, {"member": "Sc on a site of Al", "HSE06": 17.0, "DD-r²SCAN": 17.2, "r²SCAN": 17.0}, {"member": "Si on a site of Al", "HSE06": 12.2, "DD-r²SCAN": 12.3, "r²SCAN": 12.2}, {"member": "Ti on a site of Al", "HSE06": 16.2, "DD-r²SCAN": 16.6, "r²SCAN": 15.9}, {"member": "Y on a site of Al", "HSE06": 22.7, "DD-r²SCAN": 22.9, "r²SCAN": 22.8}, {"member": "Zn on a site of Al", "HSE06": 13.3, "DD-r²SCAN": 13.1, "r²SCAN": 13.0}, {"member": "Zr on a site of Al", "HSE06": 18.5, "DD-r²SCAN": 18.9, "r²SCAN": 18.7}, {"member": "a vacancy of Al", "HSE06": 9.7, "DD-r²SCAN": 9.6, "r²SCAN": 9.3}], "agreement": {"margin": 0.7, "all methods": {"on_each_member's_sign": {"agree": 15, "disagree": 0}, "on_each_pair's_order": {"agree": 97, "disagree": 0, "too_close_to_tell": 8}}, "DD-r²SCAN against HSE06": {"on_each_member's_sign": {"agree": 15, "disagree": 0}, "on_each_pair's_order": {"agree": 98, "disagree": 0, "too_close_to_tell": 7}, "mean_difference": 0.08, "mean_absolute_difference_as_percent_of_the_mean_size": 1.4, "mean_absolute_difference_in_changes_between_members_as_percent_of_their_mean_size": 4.1}, "r²SCAN against HSE06": {"on_each_member's_sign": {"agree": 15, "disagree": 0}, "on_each_pair's_order": {"agree": 98, "disagree": 0, "too_close_to_tell": 7}, "mean_difference": -0.0667, "mean_absolute_difference_as_percent_of_the_mean_size": 1.0, "mean_absolute_difference_in_changes_between_members_as_percent_of_their_mean_size": 3.4}}}]}